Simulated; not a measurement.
{"series": "On surfaces of AlF₃, a metal atom takes 2 NMe₃", "what_changes": "the face or the site", "about": "These values are gathered from the members' own records, and the series may have further members that aren't given here. A pair of members is compared in the methods that have both. The methods disagree on it if two put it in opposite orders, each by more than any stated margin, and it's otherwise too close to tell if one is within that margin. Signs are counted likewise. A percentage is null where the mean size is within the margin. Agreement between methods doesn't show that they're right.", "quantities": [{"quantity": "the energy to take up the last ligand, in eV", "methods_and_checks": ["A model of a step in thermal atomic layer etching. Materials and reagents are varied systematically, so this pair needn't be a known or workable etch. Each value is the energy of its equation's right side less the left, so a large positive one is a very unfavourable step. What isn't in square brackets is a gas. Each gas is the one written molecule, though some would condense or form dimers, as those of Al and Ga do strongly. Plane-wave PAW DFT, with no zero-point terms. Learned potentials proposed the structures, r²SCAN+rVV10 converged them, and any other method is a single point on those. RPBE has no dispersion term, so can put a state that dispersion binds, as it does a large adsorbed molecule, far too high. This sort of step hasn't been checked against measurements on surfaces. With two or more ligands on the atom, one search alone can miss a far lower form. "], "members": [{"member": "α-AlF₃(01-12) at its fivefold site", "note": "[Al with 1 NMe₃] + NMe₃ → [Al with 2 NMe₃]. With 2 NMe₃, the Al atom has moved 4.8 Å from its site, and is already partly removed. In r²SCAN+rVV10 the last NMe₃'s uptake costs energy. Only forms that hold it on this Al atom were counted, so that state may be a forced one, whose energy includes the cost of opening the site, or a lower form was missed. The bonds that tie the atom to the surface fall from 5 to 2. NMe₃ is trimethylamine. By a learned potential, the surface with 2 NMe₃ on its Al atom is metastable by about 3.2 eV.", "r²SCAN+rVV10": 1.33, "HSE06-D3(BJ)": 1.22, "rev-vdW-DF2": 0.97, "RPBE": 0.77, "ωB97M-V": 1.24}, {"member": "α-AlF₃(01-12) at its sixfold site", "note": "[Al with 1 NMe₃] + NMe₃ → [Al with 2 NMe₃]. With 1 NMe₃, 1 of the surface's own F has gone to a new site, and that state's energy includes this, on which the methods can differ much. With 2 NMe₃, the Al atom has moved 3.4 Å from its site, and is already partly removed. In r²SCAN+rVV10 the last NMe₃'s uptake costs energy. Only forms that hold it on this Al atom were counted, so that state may be a forced one, whose energy includes the cost of opening the site, or a lower form was missed. The bonds that tie the atom to the surface fall from 5 to 3. NMe₃ is trimethylamine. By a learned potential, the surface with 2 NMe₃ on its Al atom is metastable by about 2.2 eV.", "r²SCAN+rVV10": 0.35, "HSE06-D3(BJ)": 0.31, "rev-vdW-DF2": 0.19, "RPBE": 0.46, "ωB97M-V": 0.25}, {"member": "α-AlF₃(01-12) with one added AlF₃ unit", "note": "[Al with 1 NMe₃] + NMe₃ → [Al with 2 NMe₃]. With 2 NMe₃, 1 of the surface's own F has gone to a new site, and that state's energy includes this, on which the methods can differ much. NMe₃ is trimethylamine. By a learned potential, the surface with 2 NMe₃ on its Al atom is metastable by about 0.9 eV.", "r²SCAN+rVV10": -1.26, "HSE06-D3(BJ)": -1.04, "rev-vdW-DF2": -1.02, "RPBE": 0.21, "ωB97M-V": -1.29}], "agreement": {"margin": 0.03, "all methods but RPBE": {"on_each_member's_sign": {"agree": 3, "disagree": 0}, "on_each_pair's_order": {"agree": 3, "disagree": 0}}, "all methods": {"on_each_member's_sign": {"agree": 2, "disagree": 1}, "on_each_pair's_order": {"agree": 3, "disagree": 0}}, "HSE06-D3(BJ) against r²SCAN+rVV10": {"on_each_member's_sign": {"agree": 3, "disagree": 0}, "on_each_pair's_order": {"agree": 3, "disagree": 0}, "mean_difference": 0.0233, "mean_absolute_difference_as_percent_of_the_mean_size": 12.6, "mean_absolute_difference_in_changes_between_members_as_percent_of_their_mean_size": 12.7}, "rev-vdW-DF2 against r²SCAN+rVV10": {"on_each_member's_sign": {"agree": 3, "disagree": 0}, "on_each_pair's_order": {"agree": 3, "disagree": 0}, "mean_difference": -0.0933, "mean_absolute_difference_as_percent_of_the_mean_size": 25.9, "mean_absolute_difference_in_changes_between_members_as_percent_of_their_mean_size": 23.2}, "ωB97M-V against r²SCAN+rVV10": {"on_each_member's_sign": {"agree": 3, "disagree": 0}, "on_each_pair's_order": {"agree": 3, "disagree": 0}, "mean_difference": -0.0733, "mean_absolute_difference_as_percent_of_the_mean_size": 7.5, "mean_absolute_difference_in_changes_between_members_as_percent_of_their_mean_size": 2.7}, "RPBE against r²SCAN+rVV10": {"on_each_member's_sign": {"agree": 2, "disagree": 1}, "on_each_pair's_order": {"agree": 3, "disagree": 0}, "mean_difference": 0.34, "mean_absolute_difference_as_percent_of_the_mean_size": 72.8, "mean_absolute_difference_in_changes_between_members_as_percent_of_their_mean_size": 78.4}}}, {"quantity": "the energy for the atom to leave with its ligands, in eV", "methods_and_checks": ["A model of a step in thermal atomic layer etching. Materials and reagents are varied systematically, so this pair needn't be a known or workable etch. Each value is the energy of its equation's right side less the left, so a large positive one is a very unfavourable step. What isn't in square brackets is a gas. Each gas is the one written molecule, though some would condense or form dimers, as those of Al and Ga do strongly. Plane-wave PAW DFT, with no zero-point terms. Learned potentials proposed the structures, r²SCAN+rVV10 converged them, and any other method is a single point on those. RPBE has no dispersion term, so can put a state that dispersion binds, as it does a large adsorbed molecule, far too high. This sort of step hasn't been checked against measurements on surfaces. With two or more ligands on the atom, one search alone can miss a far lower form. "], "members": [{"member": "α-AlF₃(01-12) at its fivefold site", "note": "[Al with 2 NMe₃] → [vacancy] + AlF₃(NMe₃)₂. With 2 NMe₃, the Al atom has moved 4.8 Å from its site, and is already partly removed. In r²SCAN+rVV10 the last NMe₃'s uptake costs energy. Only forms that hold it on this Al atom were counted, so that state may be a forced one, whose energy includes the cost of opening the site, or a lower form was missed. The bonds that tie the atom to the surface fall from 5 to 2. By a learned potential, the surface with 2 NMe₃ on its Al atom is metastable by about 3.2 eV. In r²SCAN+rVV10 the vacancy can heal by 0.7 eV.", "r²SCAN+rVV10": 3.05, "HSE06-D3(BJ)": 2.79, "rev-vdW-DF2": 2.58, "RPBE": 0.95, "ωB97M-V": 3.01}, {"member": "α-AlF₃(01-12) at its sixfold site", "note": "[Al with 2 NMe₃] → [vacancy] + AlF₃(NMe₃)₂. With 2 NMe₃, the Al atom has moved 3.4 Å from its site, and is already partly removed. In r²SCAN+rVV10 the last NMe₃'s uptake costs energy. Only forms that hold it on this Al atom were counted, so that state may be a forced one, whose energy includes the cost of opening the site, or a lower form was missed. The bonds that tie the atom to the surface fall from 5 to 3. By a learned potential, the surface with 2 NMe₃ on its Al atom is metastable by about 2.2 eV. In r²SCAN+rVV10 the vacancy can heal by 0.8 eV.", "r²SCAN+rVV10": 3.92, "HSE06-D3(BJ)": 3.6, "rev-vdW-DF2": 3.29, "RPBE": 1.33, "ωB97M-V": 3.88}, {"member": "α-AlF₃(01-12) with one added AlF₃ unit", "note": "[Al with 2 NMe₃] → [vacancy] + AlF₃(NMe₃)₂. With 2 NMe₃, 1 of the surface's own F has gone to a new site, and that state's energy includes this, on which the methods can differ much. By a learned potential, the surface with 2 NMe₃ on its Al atom is metastable by about 0.9 eV.", "r²SCAN+rVV10": 2.79, "HSE06-D3(BJ)": 2.51, "rev-vdW-DF2": 2.31, "RPBE": 0.52, "ωB97M-V": 2.76}], "agreement": {"margin": 0.03, "all methods but RPBE": {"on_each_member's_sign": {"agree": 3, "disagree": 0}, "on_each_pair's_order": {"agree": 3, "disagree": 0}}, "all methods": {"on_each_member's_sign": {"agree": 3, "disagree": 0}, "on_each_pair's_order": {"agree": 3, "disagree": 0}}, "HSE06-D3(BJ) against r²SCAN+rVV10": {"on_each_member's_sign": {"agree": 3, "disagree": 0}, "on_each_pair's_order": {"agree": 3, "disagree": 0}, "mean_difference": -0.287, "mean_absolute_difference_as_percent_of_the_mean_size": 8.8, "mean_absolute_difference_in_changes_between_members_as_percent_of_their_mean_size": 5.3}, "rev-vdW-DF2 against r²SCAN+rVV10": {"on_each_member's_sign": {"agree": 3, "disagree": 0}, "on_each_pair's_order": {"agree": 3, "disagree": 0}, "mean_difference": -0.527, "mean_absolute_difference_as_percent_of_the_mean_size": 16.2, "mean_absolute_difference_in_changes_between_members_as_percent_of_their_mean_size": 14.2}, "ωB97M-V against r²SCAN+rVV10": {"on_each_member's_sign": {"agree": 3, "disagree": 0}, "on_each_pair's_order": {"agree": 3, "disagree": 0}, "mean_difference": -0.0367, "mean_absolute_difference_as_percent_of_the_mean_size": 1.1, "mean_absolute_difference_in_changes_between_members_as_percent_of_their_mean_size": 0.9}, "RPBE against r²SCAN+rVV10": {"on_each_member's_sign": {"agree": 3, "disagree": 0}, "on_each_pair's_order": {"agree": 3, "disagree": 0}, "mean_difference": -2.32, "mean_absolute_difference_as_percent_of_the_mean_size": 71.3, "mean_absolute_difference_in_changes_between_members_as_percent_of_their_mean_size": 43.4}}}, {"quantity": "the energy of the whole removal from this site, in eV", "methods_and_checks": ["A model of a step in thermal atomic layer etching. Materials and reagents are varied systematically, so this pair needn't be a known or workable etch. Each value is the energy of its equation's right side less the left, so a large positive one is a very unfavourable step. What isn't in square brackets is a gas. Each gas is the one written molecule, though some would condense or form dimers, as those of Al and Ga do strongly. Plane-wave PAW DFT, with no zero-point terms. Learned potentials proposed the structures, r²SCAN+rVV10 converged them, and any other method is a single point on those. RPBE has no dispersion term, so can put a state that dispersion binds, as it does a large adsorbed molecule, far too high. This sort of step hasn't been checked against measurements on surfaces. With two or more ligands on the atom, one search alone can miss a far lower form. "], "members": [{"member": "α-AlF₃(01-12) at its fivefold site", "note": "[surface] + 2 NMe₃ → [vacancy] + AlF₃(NMe₃)₂. In r²SCAN+rVV10 the vacancy can heal by 0.7 eV.", "r²SCAN+rVV10": 2.48, "HSE06-D3(BJ)": 2.3, "rev-vdW-DF2": 1.95, "RPBE": 1.35, "ωB97M-V": 2.35}, {"member": "α-AlF₃(01-12) at its sixfold site", "note": "[surface] + 2 NMe₃ → [vacancy] + AlF₃(NMe₃)₂. In r²SCAN+rVV10 the vacancy can heal by 0.8 eV.", "r²SCAN+rVV10": 2.54, "HSE06-D3(BJ)": 2.37, "rev-vdW-DF2": 2.01, "RPBE": 1.43, "ωB97M-V": 2.41}, {"member": "α-AlF₃(01-12) with one added AlF₃ unit", "note": "[surface] + 2 NMe₃ → [vacancy] + AlF₃(NMe₃)₂.", "r²SCAN+rVV10": 0.3, "HSE06-D3(BJ)": 0.26, "rev-vdW-DF2": 0.04, "RPBE": -0.07, "ωB97M-V": 0.21}], "agreement": {"margin": 0.03, "all methods but RPBE": {"on_each_member's_sign": {"agree": 3, "disagree": 0}, "on_each_pair's_order": {"agree": 3, "disagree": 0}}, "all methods": {"on_each_member's_sign": {"agree": 2, "disagree": 1}, "on_each_pair's_order": {"agree": 3, "disagree": 0}}, "HSE06-D3(BJ) against r²SCAN+rVV10": {"on_each_member's_sign": {"agree": 3, "disagree": 0}, "on_each_pair's_order": {"agree": 3, "disagree": 0}, "mean_difference": -0.13, "mean_absolute_difference_as_percent_of_the_mean_size": 7.3, "mean_absolute_difference_in_changes_between_members_as_percent_of_their_mean_size": 6.3}, "rev-vdW-DF2 against r²SCAN+rVV10": {"on_each_member's_sign": {"agree": 3, "disagree": 0}, "on_each_pair's_order": {"agree": 3, "disagree": 0}, "mean_difference": -0.44, "mean_absolute_difference_as_percent_of_the_mean_size": 24.8, "mean_absolute_difference_in_changes_between_members_as_percent_of_their_mean_size": 12.1}, "ωB97M-V against r²SCAN+rVV10": {"on_each_member's_sign": {"agree": 3, "disagree": 0}, "on_each_pair's_order": {"agree": 3, "disagree": 0}, "mean_difference": -0.117, "mean_absolute_difference_as_percent_of_the_mean_size": 6.6, "mean_absolute_difference_in_changes_between_members_as_percent_of_their_mean_size": 1.8}, "RPBE against r²SCAN+rVV10": {"on_each_member's_sign": {"agree": 2, "disagree": 1}, "on_each_pair's_order": {"agree": 3, "disagree": 0}, "mean_difference": -0.87, "mean_absolute_difference_as_percent_of_the_mean_size": 49.1, "mean_absolute_difference_in_changes_between_members_as_percent_of_their_mean_size": 33.9}}}]}